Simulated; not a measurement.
{"formula": "Bi2CmO4At", "space_group": "P4/mmm", "property": "orbital make-up of the electronic states", "method": {"name": "r²SCAN, with Löwdin's projections of the states", "program": "our DFT code", "known_error": "In our tests on 61 crystals, our DFT code and VASP agreed within 0.05 eV on a centre and 1 point on a share nine times in ten, but another choice of orbitals often changes a share by 10 to 60% of itself, and typically moves a centre by 0.1 eV, or by 0.3 for an early metal's d and 0.7 for a metal's p."}, "notes": ["Our DFT code projects the states on free atoms' orbitals, made orthogonal by Löwdin's method, and our own script averages over energy, so counts and shares are approximate.", "A shell's centre is the mean energy of the middle 80% of its filled states, over all its element's atoms, and its marks are the means around their 10% and 90% points. Its count includes its share of the bonds, so a formally empty shell has one too.", "What a shell has below the lowest energy that is counted, as in the 2s bands of N, O and F, is left out, so its count can be short.", "Energies are from the valence-band top, and states are counted down to −12 eV, or −17 for Bi 6s. A shell may have gaps between its marks, so its centre is a mean and needn't be a level. Weight in a distant band can pull a mark far out, and the centre too.", "In reality the 5f states of Cm are much changed by spin–orbit coupling and by correlation, which are left out, so their figures are only a rough guide.", "The shares of the highest filled and the lowest empty state are means over any states that are degenerate with them. Those within 0.3 eV can differ, since a flatter band nearby can outweigh that state.", "The rest of the states lies in shells that aren't named, such as most elements' outer s, or in no orbital, as between the atoms. Most metals' empty p shells aren't projected on, so their neighbours' counts and shares take in part of that weight.", "The d shell of Cm is wide enough to take in part of the neighbours' states, so its weight in the filled states can be too high.", "These states are calculated without spin–orbit coupling, which would split At 6p and Bi 6p, and could mix or swap the make-up of the band edges.", "The remaining notes are on the crystal's structure and ground state.", "Nearly all the compounds of At and Cm from which the hull is built are copies of like elements' compounds, so a missing competing phase is likelier than usual.", "Spin–orbit coupling, left out unless a result names it, is strong in At. In our r²SCAN tests it raised four astatides' formation energies by 0.2 eV per At atom, lowered KAtF₄'s by as much, and narrowed the astatides' gaps by up to 0.9 eV.", "The ground state's two gaps alone don't show whether spin–orbit coupling has inverted the bands.", "With spin–orbit coupling a gap in r²SCAN is usually too narrow, unless the bands are inverted, so it needn't be nearer the real one than the gap without.", "r²SCAN can choose the wrong magnetic order, or give one to a crystal that really has none."], "structure": {"cell": {"a": 3.979, "c": 9.904}, "sites": [["Bi", "2g", 0, 0, 0.2533], ["Cm", "1c", 0.5, 0.5, 0], ["O", "4i", 0, 0.5, 0.146], ["At", "1d", 0.5, 0.5, 0.5]], "relaxed_in": "r²SCAN", "starting_structure": "a guess, made by putting other elements into another crystal's structure, with its cell estimated from like compounds, by learned potentials and a fit to DFT's volumes"}, "values": {"filled_shells": {"Bi 6s": {"electrons_per_atom": 1.7, "centre_eV": -9.36, "lower_mark_eV": -11.0, "upper_mark_eV": -2.3}, "Bi 6p": {"electrons_per_atom": 1.5, "centre_eV": -4.22, "lower_mark_eV": -5.3, "upper_mark_eV": -2.0}, "Cm 6d": {"electrons_per_atom": 1.1, "centre_eV": -3.85, "lower_mark_eV": -6.0, "upper_mark_eV": -2.1}, "Cm 5f": {"electrons_per_atom": 7.1, "centre_eV": -1.22, "lower_mark_eV": -2.6, "upper_mark_eV": -0.6}, "O 2p": {"electrons_per_atom": 4.9, "centre_eV": -3.27, "lower_mark_eV": -5.5, "upper_mark_eV": -1.5}, "At 6p": {"electrons_per_atom": 5.4, "centre_eV": -1.75, "lower_mark_eV": -3.7, "upper_mark_eV": -0.5}}, "shares_within_0.3_eV_of_the_valence_band_top_percent": {"Cm 5f": 42, "At 6p": 31, "O 2p": 24, "Bi 6p": 1, "the rest": 2}, "shares_within_0.3_eV_of_the_conduction_band_bottom_percent": {"Bi 6p": 75, "At 6p": 5, "O 2p": 3, "Cm 6d": 3, "Bi 6s": 2, "the rest": 13}, "shares_of_the_highest_filled_state_percent": {"Cm 5f": 55, "O 2p": 44, "the rest": 1}, "shares_of_the_lowest_empty_state_percent": {"Bi 6p": 79, "Cm 6d": 3, "O 2p": 2, "Bi 6s": 2, "the rest": 14}}, "ground_state": {"method": "r²SCAN", "program": "our DFT code", "energy_above_hull_meV_per_atom": 0, "magnetic_order": "antiferromagnetic"}, "notes_on_the_results": {"notes": ["The remaining notes are on the crystal's structure and ground state.", "At its size, the gap in r²SCAN is typically 20 to 40% too narrow, by our tests, and can be under half the real one."]}, "run_times": {"this_property": ["Our DFT code, r²SCAN single point with density of states (16 atoms, 6×6×6 k-mesh, 10×10×10 k-mesh for the density of states, spin-polarised): 41 s on 16 vCPUs (AMD EPYC)."]}}